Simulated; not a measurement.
{"formula": "Sr7Ir4O19", "space_group": "P-1", "property": "orbital make-up of the electronic states", "method": {"name": "r²SCAN, with Löwdin's projections of the states", "program": "our DFT code", "known_error": "In our tests on 61 crystals, our DFT code and VASP agreed within 0.05 eV on a centre and 1 point on a share nine times in ten, but another choice of orbitals often changes a share by 10 to 60% of itself, and typically moves a centre by 0.1 eV, or by 0.3 for an early metal's d and 0.7 for a metal's p."}, "notes": ["Our DFT code projects the states on free atoms' orbitals, made orthogonal by Löwdin's method, and our own script averages over energy, so counts and shares are approximate.", "A shell's centre is the mean energy of the middle 80% of its filled states, over all its element's atoms, and its marks are the means around their 10% and 90% points. Its count includes its share of the bonds, so a formally empty shell has one too.", "What a shell has below the lowest energy that is counted, as in the 2s bands of N, O and F, is left out, so its count can be short.", "Energies are from the valence-band top, and states are counted down to −12 eV. A shell may have gaps between its marks, so its centre is a mean and needn't be a level. Weight in a distant band can pull a mark far out, and the centre too.", "The shares of the highest filled and the lowest empty state are means over any states that are degenerate with them. Those within 0.3 eV can differ, since a flatter band nearby can outweigh that state.", "The rest of the states lies in shells that aren't named, such as most elements' outer s, or in no orbital, as between the atoms. Most metals' empty p shells aren't projected on, so their neighbours' counts and shares take in part of that weight.", "The empty d shell of Sr is projected on for the shares, and not for the counts.", "The d shell of Sr is wide enough to take in part of the neighbours' states, so its weight in the filled states can be too high.", "These states are calculated without spin–orbit coupling, which would split Ir 5d.", "The remaining notes are on the crystal's structure and ground state.", "With spin–orbit coupling a gap in r²SCAN is usually too narrow, so it needn't be nearer the real one than the gap without.", "The magnetic orders were compared without spin–orbit coupling, which is strong on Ir, and can change which is lowest.", "r²SCAN can choose the wrong magnetic order, or give one to a crystal that really has none."], "caution": "The crystal's structure or ground state is in some doubt; see the notes after the results.", "structure": {"cell": {"a": 5.528, "b": 7.363, "c": 10.489, "alpha": 97.71, "beta": 90.8, "gamma": 111.53}, "sites": [["Sr", "1a", 0, 0, 0], ["Sr", "2i", 0.087, 0.1628, 0.6634], ["Sr", "2i", 0.2887, 0.5845, 0.9095], ["Sr", "2i", 0.3593, 0.7116, 0.5433], ["Ir", "2i", 0.1695, 0.3376, 0.2801], ["Ir", "2i", 0.4698, 0.9328, 0.179], ["O", "1d", 0.5, 0, 0], ["O", "2i", 0.0072, 0.4964, 0.663], ["O", "2i", 0.1179, 0.2138, 0.4369], ["O", "2i", 0.1248, 0.7696, 0.1323], ["O", "2i", 0.1607, 0.8851, 0.7872], ["O", "2i", 0.1849, 0.397, 0.1108], ["O", "2i", 0.3755, 0.1695, 0.2162], ["O", "2i", 0.3975, 0.2619, 0.8739], ["O", "2i", 0.4524, 0.9084, 0.3546], ["O", "2i", 0.4909, 0.5245, 0.3465]], "relaxed_in": "r²SCAN", "starting_structure": "a guess, made by putting other elements into another crystal's structure, and relaxing or resizing it with learned potentials"}, "values": {"filled_shells": {"Ir 5d": {"electrons_per_atom": 6.0, "centre_eV": -5.18, "lower_mark_eV": -7.3, "upper_mark_eV": -0.4}, "O 2p": {"electrons_per_atom": 5.0, "centre_eV": -3.04, "lower_mark_eV": -6.3, "upper_mark_eV": -0.9}}, "shares_within_0.3_eV_of_the_valence_band_top_percent": {"O 2p": 58, "Ir 5d": 37, "Sr 4d": 3, "the rest": 2}, "shares_within_0.3_eV_of_the_conduction_band_bottom_percent": {"O 2p": 48, "Ir 5d": 46, "Sr 4d": 4, "the rest": 3}, "shares_of_the_highest_filled_state_percent": {"O 2p": 59, "Ir 5d": 36, "Sr 4d": 2, "the rest": 2}, "shares_of_the_lowest_empty_state_percent": {"Ir 5d": 48, "O 2p": 45, "Sr 4d": 5, "the rest": 3}}, "ground_state": {"method": "r²SCAN", "program": "our DFT code", "energy_above_hull_meV_per_atom": 0, "magnetic_order": "antiferromagnetic"}, "notes_on_the_results": {"notes": ["The remaining notes are on the crystal's structure and ground state.", "The crystal's relaxation began in space group C2/m with 30 atoms in the primitive cell, and didn't keep that symmetry.", "The ground state's band edges weren't searched for again with spin–orbit coupling, so its gap with that may be too wide.", "Without a U, the gap in r²SCAN of a compound with moments on an open d shell can be several times too narrow."]}, "run_times": {"this_property": ["Our DFT code, r²SCAN single point with density of states, 2 runs (60 atoms, 60 k-points, 288-point k-mesh for the density of states, spin-polarised): 8.2 to 10 min each on 16 vCPUs.", "Of these, the runs added for the analysis of the shells (methods run: r²SCAN) used 2.7 vCPU-hours.", "Of these, the runs added for the analysis of the band edges (methods run: r²SCAN) used 2.2 vCPU-hours.", "A calculation may also rest on runs that weren't added for it."]}}